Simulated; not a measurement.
{"formula": "CoPt2S4", "space_group": "Imma", "property": "magnetic ground state among collinear orders", "method": {"name": "r²SCAN", "program": "dft", "known_error": "On metals of V to Ni other than oxides and halides in our tests, it told rightly whether a magnet has a net moment or is an antiferromagnet in 82 of 96, made strong magnets' net moments 14% too large on average, and gave moments to 13 of 22 that have no magnetic order. Its competing phases and elements may have used any of our builds. Put on one zero, their energies agreed within 0.13 meV per atom in nine of ten, but about one magnetic run in fifty ended in another state."}, "notes": ["The values leave out spin–orbit coupling."], "values": {"magnetic_order": "none", "kind_of_order_is_decided_in_this_method": true, "net_moment_μB_per_formula_unit": 0.0}, "structure": {"cell": {"a": 6.791, "b": 7.005, "c": 9.779}, "sites": [["Co", "4c", 0.25, 0.25, 0.25], ["Pt", "4a", 0, 0, 0], ["Pt", "4e", 0, 0.25, 0.6293], ["S", "8h", 0, 0.0317, 0.2441], ["S", "8i", 0.2353, 0.25, 0.019]], "relaxed_in": "r²SCAN", "starting_structure": "a guess, made by putting other elements into another crystal's structure, and relaxing or resizing it with learned potentials"}, "ground_state": {"method": "r²SCAN", "program": "dft", "energy_above_hull_meV_per_atom": 98}, "notes_on_the_results": {"notes": ["No lower state came from starting with parallel or opposed spins."]}}